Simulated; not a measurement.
{"series": "Reactions at a model of a phenolic hydroxyl (an oxidised carbon mask, or a resist, as C6H5OH), at its H–OC6H5: oxidative addition", "what_changes": "the molecule", "about": "These values are gathered from the members' own records, and the series may have further members that aren't given here. A pair of members is compared in the methods that have both. The methods disagree on it if two put it in opposite orders, each by more than any stated margin, and it's otherwise too close to tell if one is within that margin. Signs are counted likewise. A percentage is null where the mean size is within the margin. Agreement between methods doesn't show that they're right.", "quantities": [{"quantity": "the reaction's enthalpy at 298 K, in kJ/mol", "methods_and_checks": ["Single points in def2-TZVPD in PySCF, on ωB97X-D3(BJ) structures (or in a few cases ωB97X-V's) that the learned potential OrbMol-v2 proposed, with harmonic thermal terms. Each is one reaction of free molecules in the gas, which was listed by rule, and the pair may react faster in another way. Against measurements on small molecules, ωB97M-V missed three of our five marks. Its reaction enthalpies are off by 7 kJ/mol on average (8%) in 27 cases with no transition metal, which passed, and by 20 (24%) in 14 with one, which missed. Its 16 rates of abstraction are off threefold on average, which passed. Its 12 other rates are off twentyfold, and their changes between like cases by 106%, which missed. The worst are its only two of transition metals: Ti(NMe2)4 with NH3 is ten million times too slow, for no known reason, and Fe(CO)4 with H2, which changes spin, 20,000 times too fast. Its 20 activation energies are off by 7 kJ/mol (42%), which missed. In that order CCSD(T), which lacks that Ti case, is off by 6%, 16%, elevenfold, eightfold and 21%. Four more cases have no calculated rate. Nearly all the rates are of silanes and germanes, and none is of Mo, W, Ru, Rh or Ir, nor of an exchange between centres, a silylation, an addition to an oxo or a transfer of O. The second reactant is a small molecule that stands for one site of a surface, and its other groups only cap the bonds that would go on into the solid. It's free in the gas, so it lacks the solid's stiffness, crowding and neighbouring sites, and a cap that bends round and binds can set a value or a trend. Each molecule is taken as a monomer, though some dimerise, as many of Al's do. No site's model was checked against a measurement on a surface. So a small difference between two sites may be chance."], "members": [{"member": "CoCp(CO) + C6H5OH → CoH(OC6H5)Cp(CO) (Cp is cyclopentadienyl, C5H5) (CoCp(CO) as a triplet)", "note": "CoCp(CO) is a fragment of the precursor CoCp(CO)2, and the cost of making it is left out. Its own record has doubts.", "ωB97M-V": 25.2, "PW6B95-D3(BJ)": 34.4, "PBE0-D3(BJ)": 36.3, "r²SCAN-D4": -24.7}, {"member": "Mo(CO)5 + C6H5OH → MoH(OC6H5)(CO)5", "note": "Mo(CO)5 is a fragment of the precursor Mo(CO)6, and the cost of making it is left out. Its own record has doubts.", "ωB97M-V": -14.0, "PW6B95-D3(BJ)": 11.1, "PBE0-D3(BJ)": 12.2, "r²SCAN-D4": 4.1}, {"member": "Mo(MeCp)(CO)(NO) + C6H5OH → MoH(OC6H5)(MeCp)(CO)(NO) (MeCp is methylcyclopentadienyl, C6H7)", "note": "Mo(MeCp)(CO)(NO) is a fragment of the precursor Mo(MeCp)(CO)2(NO), and the cost of making it is left out. Its own record has doubts.", "ωB97M-V": -108.4, "PW6B95-D3(BJ)": -102.9, "PBE0-D3(BJ)": -104.4, "r²SCAN-D4": -123.5}, {"member": "Mo(cyclo[CH2CHCHCHCHCHCH])(CO)2 + C6H5OH → MoH(cyclo[CH2CHCHCHCHCHCH])(OC6H5)(CO)2", "note": "Mo(cyclo[CH2CHCHCHCHCHCH])(CO)2 is a fragment of the precursor Mo(cyclo[CH2CHCHCHCHCHCH])(CO)3, and the cost of making it is left out. Its own record has doubts.", "ωB97M-V": -71.6, "PW6B95-D3(BJ)": -54.6, "PBE0-D3(BJ)": -50.5, "r²SCAN-D4": -63.0}, {"member": "MoCp2 + C6H5OH → MoH(OC6H5)Cp2 (Cp is cyclopentadienyl, C5H5) (MoCp2 as a triplet)", "note": "MoCp2 is a fragment of the precursor MoH2Cp2, and the cost of making it is left out. Its own record has doubts.", "ωB97M-V": -100.1, "PW6B95-D3(BJ)": -112.5, "PBE0-D3(BJ)": -103.2, "r²SCAN-D4": -126.2}, {"member": "Ru(C2H5)Cp(CO) + C6H5OH → RuH(OC6H5)(C2H5)Cp(CO) (Cp is cyclopentadienyl, C5H5)", "note": "Ru(C2H5)Cp(CO) is a fragment of the precursor Ru(C2H5)Cp(CO)2, and the cost of making it is left out. Its own record has doubts.", "ωB97M-V": 37.6, "PW6B95-D3(BJ)": 42.1, "PBE0-D3(BJ)": 39.3, "r²SCAN-D4": 12.2}, {"member": "Ru(C6H6) + C6H5OH → RuH(OC6H5)(C6H6) (C6H6 is benzene, C6H6) (Ru(C6H6) as a triplet)", "note": "Ru(C6H6) is a fragment of the precursor Ru(C6H6)(chd), and the cost of making it is left out. In the product the new group has bent back and binds the metal again (Ru–C 2.18 Å, order 0.29; Ru–C 2.29 Å, order 0.45), which lowers its enthalpy and entropy. A surface may not allow that, unless it's by a neighbouring group of the site itself. Its own record has other doubts.", "ωB97M-V": -178.7, "PW6B95-D3(BJ)": -179.3, "PBE0-D3(BJ)": -180.6, "r²SCAN-D4": -217.1}, {"member": "Ru(acac)2(CO) + C6H5OH → RuH(OC6H5)(acac)2(CO) (acac is acetylacetonate, C5H7O2)", "note": "Ru(acac)2(CO) is a fragment of the precursor Ru(acac)2(CO)2, and the cost of making it is left out. In the product the new H bridges the metal and a ligand's carbon (C–H 1.42 Å, order 0.37), so it's no plain hydride. Its own record has other doubts.", "ωB97M-V": 86.4, "PW6B95-D3(BJ)": 86.9, "PBE0-D3(BJ)": 78.2, "r²SCAN-D4": 36.9}, {"member": "Ru(chd)(CO)2 + C6H5OH → RuH(OC6H5)(chd)(CO)2 (chd is 1,3-cyclohexadiene, C6H8)", "note": "Ru(chd)(CO)2 is a fragment of the precursor Ru(chd)(CO)3, and the cost of making it is left out.", "ωB97M-V": -23.3, "PW6B95-D3(BJ)": -13.2, "PBE0-D3(BJ)": -12.3, "r²SCAN-D4": -36.6}, {"member": "Ru(cymene) + C6H5OH → RuH(OC6H5)(cymene) (cymene is p-cymene, C10H14) (Ru(cymene) as a triplet)", "note": "Ru(cymene) is a fragment of the precursor Ru(cymene)(chd), and the cost of making it is left out. In the product the new group has bent back and binds the metal again (Ru–C 2.19 Å, order 0.29; Ru–C 2.30 Å, order 0.44), which lowers its enthalpy and entropy. A surface may not allow that, unless it's by a neighbouring group of the site itself. Its own record has other doubts.", "ωB97M-V": -200.8, "PW6B95-D3(BJ)": -200.5, "PBE0-D3(BJ)": -200.0, "r²SCAN-D4": -234.6}, {"member": "Ru(dmbd)(CO)2 + C6H5OH → RuH(OC6H5)(dmbd)(CO)2 (dmbd is 2,3-dimethylbutadiene, C6H10)", "note": "Ru(dmbd)(CO)2 is a fragment of the precursor Ru(dmbd)(CO)3, and the cost of making it is left out. Its own record has doubts.", "ωB97M-V": -35.5, "PW6B95-D3(BJ)": -25.2, "PBE0-D3(BJ)": -17.1, "r²SCAN-D4": -37.8}, {"member": "Ru(tmm)(CO)2 + C6H5OH → RuH(OC6H5)(tmm)(CO)2 (tmm is trimethylenemethane, C4H6)", "note": "Ru(tmm)(CO)2 is a fragment of the precursor Ru(tmm)(CO)3, and the cost of making it is left out. In the product the new H bridges the metal and a ligand's carbon (C–H 1.52 Å, order 0.32), so it's no plain hydride. Its own record has other doubts.", "ωB97M-V": 56.1, "PW6B95-D3(BJ)": 58.8, "PBE0-D3(BJ)": 50.0, "r²SCAN-D4": 29.5}], "agreement": {"margin": 4.0, "all methods": {"on_each_member's_sign": {"agree": 10, "disagree": 2}, "on_each_pair's_order": {"agree": 62, "disagree": 2, "too_close_to_tell": 2}}, "PW6B95-D3(BJ) against ωB97M-V": {"on_each_member's_sign": {"agree": 11, "disagree": 1}, "on_each_pair's_order": {"agree": 65, "disagree": 1}, "mean_difference": 6.02, "mean_absolute_difference_as_percent_of_the_mean_size": 10.5, "mean_absolute_difference_in_changes_between_members_as_percent_of_their_mean_size": 10.0}, "PBE0-D3(BJ) against ωB97M-V": {"on_each_member's_sign": {"agree": 11, "disagree": 1}, "on_each_pair's_order": {"agree": 64, "disagree": 0, "too_close_to_tell": 2}, "mean_difference": 6.25, "mean_absolute_difference_as_percent_of_the_mean_size": 12.1, "mean_absolute_difference_in_changes_between_members_as_percent_of_their_mean_size": 12.3}, "r²SCAN-D4 against ωB97M-V": {"on_each_member's_sign": {"agree": 10, "disagree": 2}, "on_each_pair's_order": {"agree": 63, "disagree": 1, "too_close_to_tell": 2}, "mean_difference": -21.1, "mean_absolute_difference_as_percent_of_the_mean_size": 32.8, "mean_absolute_difference_in_changes_between_members_as_percent_of_their_mean_size": 23.4}}}, {"quantity": "the enthalpy of the fastest path's highest saddle over the free reactants at 298 K, in kJ/mol", "methods_and_checks": ["Single points in def2-TZVPD in PySCF, on ωB97X-D3(BJ) structures (or in a few cases ωB97X-V's) that the learned potential OrbMol-v2 proposed, with harmonic thermal terms. Each is one reaction of free molecules in the gas, which was listed by rule, and the pair may react faster in another way. Against measurements on small molecules, ωB97M-V missed three of our five marks. Its reaction enthalpies are off by 7 kJ/mol on average (8%) in 27 cases with no transition metal, which passed, and by 20 (24%) in 14 with one, which missed. Its 16 rates of abstraction are off threefold on average, which passed. Its 12 other rates are off twentyfold, and their changes between like cases by 106%, which missed. The worst are its only two of transition metals: Ti(NMe2)4 with NH3 is ten million times too slow, for no known reason, and Fe(CO)4 with H2, which changes spin, 20,000 times too fast. Its 20 activation energies are off by 7 kJ/mol (42%), which missed. In that order CCSD(T), which lacks that Ti case, is off by 6%, 16%, elevenfold, eightfold and 21%. Four more cases have no calculated rate. Nearly all the rates are of silanes and germanes, and none is of Mo, W, Ru, Rh or Ir, nor of an exchange between centres, a silylation, an addition to an oxo or a transfer of O. The second reactant is a small molecule that stands for one site of a surface, and its other groups only cap the bonds that would go on into the solid. It's free in the gas, so it lacks the solid's stiffness, crowding and neighbouring sites, and a cap that bends round and binds can set a value or a trend. Each molecule is taken as a monomer, though some dimerise, as many of Al's do. No site's model was checked against a measurement on a surface. So a small difference between two sites may be chance."], "members": [{"member": "CoCp(CO) + C6H5OH → CoH(OC6H5)Cp(CO) (Cp is cyclopentadienyl, C5H5) (CoCp(CO) as a triplet)", "note": "CoCp(CO) is a fragment of the precursor CoCp(CO)2, and the cost of making it is left out. Its own record has doubts.", "ωB97M-V": 93.2, "PW6B95-D3(BJ)": 97.9, "PBE0-D3(BJ)": 95.5, "r²SCAN-D4": 33.4}, {"member": "Mo(CO)5 + C6H5OH → MoH(OC6H5)(CO)5", "note": "Mo(CO)5 is a fragment of the precursor Mo(CO)6, and the cost of making it is left out. Its own record has doubts.", "ωB97M-V": 80.4, "PW6B95-D3(BJ)": 92.9, "PBE0-D3(BJ)": 89.2, "r²SCAN-D4": 75.3}, {"member": "Mo(MeCp)(CO)(NO) + C6H5OH → MoH(OC6H5)(MeCp)(CO)(NO) (MeCp is methylcyclopentadienyl, C6H7)", "note": "Mo(MeCp)(CO)(NO) is a fragment of the precursor Mo(MeCp)(CO)2(NO), and the cost of making it is left out. Its own record has doubts.", "ωB97M-V": -11.7, "PW6B95-D3(BJ)": -14.6, "PBE0-D3(BJ)": -26.3, "r²SCAN-D4": -41.9}, {"member": "Mo(cyclo[CH2CHCHCHCHCHCH])(CO)2 + C6H5OH → MoH(cyclo[CH2CHCHCHCHCHCH])(OC6H5)(CO)2", "note": "Mo(cyclo[CH2CHCHCHCHCHCH])(CO)2 is a fragment of the precursor Mo(cyclo[CH2CHCHCHCHCHCH])(CO)3, and the cost of making it is left out. Its own record has doubts.", "ωB97M-V": 2.7, "PW6B95-D3(BJ)": 5.0, "PBE0-D3(BJ)": -4.1, "r²SCAN-D4": -20.7}, {"member": "MoCp2 + C6H5OH → MoH(OC6H5)Cp2 (Cp is cyclopentadienyl, C5H5) (MoCp2 as a triplet)", "note": "MoCp2 is a fragment of the precursor MoH2Cp2, and the cost of making it is left out. Its own record has doubts.", "ωB97M-V": 41.7, "PW6B95-D3(BJ)": 28.0, "PBE0-D3(BJ)": 33.6, "r²SCAN-D4": 15.4}, {"member": "Ru(C2H5)Cp(CO) + C6H5OH → RuH(OC6H5)(C2H5)Cp(CO) (Cp is cyclopentadienyl, C5H5)", "note": "Ru(C2H5)Cp(CO) is a fragment of the precursor Ru(C2H5)Cp(CO)2, and the cost of making it is left out. Its own record has doubts.", "ωB97M-V": 86.1, "PW6B95-D3(BJ)": 87.3, "PBE0-D3(BJ)": 81.7, "r²SCAN-D4": 55.1}, {"member": "Ru(C6H6) + C6H5OH → RuH(OC6H5)(C6H6) (C6H6 is benzene, C6H6) (Ru(C6H6) as a triplet)", "note": "Ru(C6H6) is a fragment of the precursor Ru(C6H6)(chd), and the cost of making it is left out. The highest saddle is also held by another of the model's groups (Ru–C 2.10 Å, order 0.44; Ru–C 2.27 Å, order 0.51). Unless that is a neighbouring group of the site itself, a surface may not offer it, so the saddle may lie too low. Its own record has other doubts.", "ωB97M-V": -43.3, "PW6B95-D3(BJ)": -49.3, "PBE0-D3(BJ)": -55.1, "r²SCAN-D4": -88.4}, {"member": "Ru(acac)2(CO) + C6H5OH → RuH(OC6H5)(acac)2(CO) (acac is acetylacetonate, C5H7O2)", "note": "Ru(acac)2(CO) is a fragment of the precursor Ru(acac)2(CO)2, and the cost of making it is left out. Its own record has doubts.", "ωB97M-V": 116.8, "PW6B95-D3(BJ)": 120.6, "PBE0-D3(BJ)": 114.2, "r²SCAN-D4": 79.4}, {"member": "Ru(chd)(CO)2 + C6H5OH → RuH(OC6H5)(chd)(CO)2 (chd is 1,3-cyclohexadiene, C6H8)", "note": "Ru(chd)(CO)2 is a fragment of the precursor Ru(chd)(CO)3, and the cost of making it is left out.", "ωB97M-V": 70.9, "PW6B95-D3(BJ)": 83.9, "PBE0-D3(BJ)": 79.3, "r²SCAN-D4": 66.3}, {"member": "Ru(cymene) + C6H5OH → RuH(OC6H5)(cymene) (cymene is p-cymene, C10H14) (Ru(cymene) as a triplet)", "note": "Ru(cymene) is a fragment of the precursor Ru(cymene)(chd), and the cost of making it is left out. The highest saddle is also held by another of the model's groups (Ru–C 2.09 Å, order 0.44; Ru–C 2.27 Å, order 0.51). Unless that is a neighbouring group of the site itself, a surface may not offer it, so the saddle may lie too low. Its own record has other doubts.", "ωB97M-V": -58.1, "PW6B95-D3(BJ)": -64.3, "PBE0-D3(BJ)": -68.7, "r²SCAN-D4": -100.4}, {"member": "Ru(dmbd)(CO)2 + C6H5OH → RuH(OC6H5)(dmbd)(CO)2 (dmbd is 2,3-dimethylbutadiene, C6H10)", "note": "Ru(dmbd)(CO)2 is a fragment of the precursor Ru(dmbd)(CO)3, and the cost of making it is left out. Its own record has doubts.", "ωB97M-V": 66.9, "PW6B95-D3(BJ)": 80.7, "PBE0-D3(BJ)": 75.3, "r²SCAN-D4": 59.8}, {"member": "Ru(tmm)(CO)2 + C6H5OH → RuH(OC6H5)(tmm)(CO)2 (tmm is trimethylenemethane, C4H6)", "note": "Ru(tmm)(CO)2 is a fragment of the precursor Ru(tmm)(CO)3, and the cost of making it is left out. Its own record has doubts.", "ωB97M-V": 81.0, "PW6B95-D3(BJ)": 89.3, "PBE0-D3(BJ)": 78.8, "r²SCAN-D4": 58.4}], "agreement": {"margin": 4.0, "all methods": {"on_each_member's_sign": {"agree": 11, "disagree": 1}, "on_each_pair's_order": {"agree": 53, "disagree": 9, "too_close_to_tell": 4}}, "PW6B95-D3(BJ) against ωB97M-V": {"on_each_member's_sign": {"agree": 11, "disagree": 0, "too_close_to_tell": 1}, "on_each_pair's_order": {"agree": 61, "disagree": 1, "too_close_to_tell": 4}, "mean_difference": 2.57, "mean_absolute_difference_as_percent_of_the_mean_size": 11.7, "mean_absolute_difference_in_changes_between_members_as_percent_of_their_mean_size": 15.5}, "PBE0-D3(BJ) against ωB97M-V": {"on_each_member's_sign": {"agree": 11, "disagree": 0, "too_close_to_tell": 1}, "on_each_pair's_order": {"agree": 59, "disagree": 1, "too_close_to_tell": 6}, "mean_difference": -2.77, "mean_absolute_difference_as_percent_of_the_mean_size": 11.8, "mean_absolute_difference_in_changes_between_members_as_percent_of_their_mean_size": 14.7}, "r²SCAN-D4 against ωB97M-V": {"on_each_member's_sign": {"agree": 11, "disagree": 0, "too_close_to_tell": 1}, "on_each_pair's_order": {"agree": 53, "disagree": 9, "too_close_to_tell": 4}, "mean_difference": -27.9, "mean_absolute_difference_as_percent_of_the_mean_size": 44.5, "mean_absolute_difference_in_changes_between_members_as_percent_of_their_mean_size": 30.2}}}]}